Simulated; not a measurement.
{"material": "Im-3m V(110) on F-43m CdSe(110)", "family": "metals on semiconductors and insulators", "design": {"substrate": "CdSe F-43m", "film": "V", "fit": 1}, "method": "One abrupt interface between two stoichiometric slabs in vacuum, at 0 K, with the film strained to the substrate. Indices are on the axes of each space group's standard setting. Each crystal was relaxed beforehand in r²SCAN+rVV10 in VASP. The learned potential PET-MAD ranked its faces and endings, and with D3 chose the arrangement, and but for magnetic metals and some other magnets set the film's thinning and inner displacements and each slab's far face, which DFT holds as they are. r²SCAN+rVV10 in our DFT code (PAW, 480 eV, dipole correction) relaxed up to 6 Å on each side of the interface, and the same atoms of each slab alone, for up to three pairs of endings. The values are those of the pair with the highest work of separation less the cost of its two cuts, which is the potential's less what the bare slabs gain in DFT. Band edges are those of the unstrained bulk crystals in HSE06, plus any spin–orbit shift from r²SCAN in VASP, lined up by the atoms' potentials in each slab's middle, and followed to the interface along any field there.", "check_against_measurements": {"summary": "The barriers were compared with published measurements on 249 pairs, whatever face was measured and with a pair's two barriers related by its measured gap, and were 0.45 eV off for electrons and 0.53 for holes (root mean square), with the largest misses on wide gaps. Their differences between two substrates under one metal beat predicting none, though for electrons only narrowly without the gaps of over 5 eV, but those between two metals on one substrate didn't: they were 0.44 eV off against 0.38, though 70% of those measured at 0.2 eV or more had the right sign. The works were compared with those of 62 pairs, mostly from liquid drops on ceramics or glass and then raised by 28% (the median by which the solid metals' calculated surface energies exceed their liquids' measured surface tensions), and were 0.76 J/m² too high on average, most of all on nitrides, SiC and diamond, and their differences were worse than predicting none (1.04 against 0.54 J/m²). The dipole is unchecked. Where two metals' barriers were calculated to differ by 0.65 eV or more, the measured difference was typically a third of that, so a ranking of metals is the calculation's, and may not hold in real contacts. The 25 electron barriers that were calculated at 0.6 eV or less, with 1.5 eV or more for holes, were 0.5 eV too low on average. About a fifth of the library was added after this comparison: most of its magnets, ordered alloys and semimetals, every crystal of over 24 atoms, and those with Pr, Nd or a noble gas. Eleven electron barriers with those metals, seven of them Cr's, were then 0.77 eV off, or 0.43 without Cr on BN, which was 2.2 eV too low. Three more were stopped unfinished.", "properties": {"electron barrier": {"bar": "missed, with an error in a change of substrate of 0.63 eV, against a bar of 0.40 and 1.31 for predicting no change", "least_change_taken_as_resolved": "0.65 eV"}, "hole barrier": {"bar": "missed, with an error in a change of substrate of 0.80 eV, against a bar of 0.40 and 1.71 for predicting no change", "least_change_taken_as_resolved": "0.8 eV"}}, "failed": {"a barrier's change between two metals on one substrate": "an error of 0.44 eV, against a bar of 0.40 and 0.38 for predicting no change", "work of separation": "an error in a change of 1.04 J/m², against a bar of 0.45 and 0.54 for predicting no change"}}, "known_limit": "Against measurements of liquid metals on crystals with a gap, this method's works of separation did worse than predicting no change. They are those of ideal, clean faces, and can be many times the measured ones, above all on diamond, SiC and nitrides. Our DFT code often warns that a k-mesh, which is shifted off Γ, lacks the crystal's symmetry. For 107 bulk crystals with that warning, the HSE06 gaps were within 0.1 eV of VASP's. Its effect on the slabs is untested.", "warnings": ["V is taken to have no magnetic order, and so has no spin here, whether or not r²SCAN would give it a moment.", "Nothing tests how far the two crystals would react in time, or whether this interface could be grown. Other faces, endings or oxygen contents can give very different values."], "caution": "Some of these results are doubtful; see the notes after them.", "substrate": {"formula": "CdSe", "space_group": "F-43m", "lattice_lengths_A": [6.111, 6.111, 6.111], "face": "(110)", "cells_in_the_ending": 1, "outer_planes_before_relaxing": "CdSe, CdSe at 2.2 Å", "on_the_relaxed_bare_face": "each element's outermost atom lies at a depth of 0.0 Å for Se and 0.7 Å for Cd", "hse06_gap_eV": 1.39, "r2scan_rvv10_gap_without_spin_orbit_coupling_eV": 1.01, "spin_orbit_coupling_included": true, "bare_ionisation_energy_eV": 6.18, "bare_electron_affinity_eV": 4.79}, "film": {"formula": "V", "space_group": "Im-3m", "lattice_lengths_A": [2.979, 2.979, 2.979], "face": "(110)", "cells_in_the_ending": 1, "outer_planes_before_relaxing": "V, V at 2.1 Å", "note": "The lattice lengths are the unstrained crystal's, and the bare levels the strained film's.", "bare_work_function_eV": 4.8}, "fit": "4 cells of V(110) on 1 of CdSe(110), with [1-10] along [1-10], in 26.4 Å² and 46 atoms; the film is strained by +2.6% and +2.6% in the plane and −4.0% along its normal", "values": {"electron_barrier_eV": -0.41, "hole_barrier_eV": 1.8, "work_of_separation_J_per_m2": 2.33, "shortest_distance_across_A": 2.44, "interface_dipole_eV": 0.42}, "standard_errors": {"electron_barrier_eV": 0.41, "hole_barrier_eV": 0.41, "interface_dipole_eV": 0.41}, "definitions": {"electron_barrier_eV": "The substrate's conduction edge less the Fermi level.", "hole_barrier_eV": "The Fermi level less the substrate's valence edge.", "work_of_separation_J_per_m2": "The energy to part the interface into two relaxed slabs, with the film still strained.", "shortest_distance_across_A": "The shortest distance between an atom of the substrate and one of the film.", "interface_dipole_eV": "How far joining raises the film's levels against the substrate's, from where a common vacuum level puts them.", "standard_errors": "Rough allowances for tied endings, a field in a slab, charge in r²SCAN's bands or a semimetal's gap on the k-mesh. They aren't statistical, and leave out the method's own error."}, "search": ["the learned potential PET-MAD, with D3's dispersion, relaxed 32 placings, and has a work of separation of 2.38 J/m² for this one", "CdSe ends, before relaxing and in one cell of its face, in CdSe, CdSe at 2.2 Å"], "other_endings": [], "bonding": "shortest distance across 2.44 Å (V–Se, the film's atom first); contacts within 1.17 times their covalent radii and 0.7 Å of both atoms' shortest: V–Se 15.1 per nm² at 2.44–2.78 Å, V–Cd 15.1 per nm² at 2.59–3.13 Å", "structure": {"cell_A": [[4.321, 0.0, 0.0], [0.0, 6.111, 0.0], [0.0, 0.0, 48.0]], "symbols": "Cd Se Cd Se Cd Se Cd Se Cd Se Cd Se Cd Se Cd Se Cd Se Cd Se Cd Se V V V V V V V V V V V V V V V V V V V V V V V V", "substrate_atoms": 22, "positions_from_the_learned_potential_A": [[0.0, 0.48, 7.72], [2.17, 1.69, 6.99], [2.17, 3.07, 9.21], [0.0, 4.6, 9.38], [0.01, 0.04, 11.54], [2.16, 1.57, 11.45], [2.16, 3.06, 13.64], [0.0, 4.58, 13.64], [0.0, 0.0, 15.8], [2.16, 1.53, 15.8], [2.16, 3.06, 17.97], [0.0, 4.58, 17.97], [0.0, 0.0, 20.13], [2.16, 1.53, 20.13], [2.16, 3.06, 22.29], [0.0, 4.58, 22.29], [4.32, 0.05, 24.36], [2.16, 1.55, 24.49], [2.14, 3.12, 26.59], [4.3, 4.62, 26.53], [4.32, 5.73, 28.86], [2.13, 1.96, 29.08], [4.28, 3.34, 41.01], [4.27, 1.82, 39.13], [4.27, 3.35, 37.06], [4.27, 1.82, 35.02], [4.27, 3.29, 33.03], [4.28, 1.83, 30.86], [2.11, 4.87, 41.01], [2.11, 3.35, 39.13], [2.11, 4.88, 37.06], [2.11, 3.33, 35.06], [2.11, 4.89, 33.07], [2.11, 3.45, 31.01], [4.28, 0.29, 41.01], [4.27, 4.87, 39.13], [4.27, 0.3, 37.06], [4.27, 4.88, 35.06], [4.27, 0.35, 33.0], [4.27, 4.86, 31.32], [2.11, 1.81, 41.01], [2.11, 0.29, 39.13], [2.11, 1.82, 37.06], [2.11, 0.32, 35.06], [2.11, 1.82, 32.94], [2.12, 0.25, 30.96]], "relaxed_positions_A": [[0.0, 0.48, 7.72], [2.17, 1.69, 6.99], [2.17, 3.07, 9.21], [0.0, 4.6, 9.38], [0.01, 0.04, 11.54], [2.16, 1.57, 11.45], [2.16, 3.06, 13.64], [0.0, 4.58, 13.64], [0.0, 0.0, 15.8], [2.16, 1.53, 15.8], [2.16, 3.06, 17.97], [0.0, 4.58, 17.97], [0.0, 0.0, 20.13], [2.16, 1.53, 20.13], [2.16, 3.06, 22.29], [0.0, 4.58, 22.29], [4.31, 0.05, 24.39], [2.15, 1.55, 24.47], [2.14, 3.07, 26.63], [4.3, 4.58, 26.5], [4.31, 5.61, 28.88], [2.12, 1.98, 29.12], [4.28, 3.35, 40.98], [4.28, 1.83, 39.1], [4.27, 3.36, 37.03], [4.27, 1.83, 35.04], [4.27, 3.28, 33.06], [4.27, 1.85, 30.85], [2.12, 4.88, 40.98], [2.11, 3.36, 39.1], [2.11, 4.89, 37.03], [2.11, 3.34, 35.04], [2.11, 4.9, 33.09], [2.11, 3.5, 31.03], [4.28, 0.3, 40.98], [4.28, 4.88, 39.1], [4.27, 0.31, 37.03], [4.27, 4.88, 35.04], [4.27, 0.39, 33.05], [4.27, 4.92, 31.38], [2.12, 1.83, 40.98], [2.11, 0.3, 39.1], [2.11, 1.84, 37.03], [2.11, 0.32, 35.05], [2.11, 1.84, 32.96], [2.12, 0.26, 30.98]], "largest_force_eV_per_A": 0.042}, "notes_on_the_results": {"warnings": ["The Fermi level has reached r²SCAN's own conduction band, whose carriers hold it back, so the barriers are less sure. The edges are read just behind the relaxed atoms.", "A negative barrier's size isn't reliable, since the edges were corrected after the charge had settled, and the k-mesh misses the band's extremum. It means that there is little or no barrier, and that the other is about the gap."]}, "run_times": ["structure search with the learned potential PET-MAD and D3 (46 atoms): 77 s on 16 vCPUs (Intel Xeon).", "r²SCAN+rVV10 potentials and edges of a bulk crystal in our DFT code (2 atoms): 6 s on 16 vCPUs (Intel Xeon).", "HSE06 band edges of a bulk crystal in our DFT code (2 atoms): 11 s on 16 vCPUs (Intel Xeon).", "r²SCAN+rVV10 relaxation of a slab in our DFT code, 3 runs (22 to 46 atoms): 31 to 203 s each on 16 vCPUs (AMD EPYC).", "r²SCAN+rVV10 single point of a slab in our DFT code, 3 runs (22 to 46 atoms): 22 to 115 s each on 16 vCPUs (AMD EPYC, Intel Xeon)."]}